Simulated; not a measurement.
{"material": "amorphous Si₄₈Sr₃₂Sc₂₀ oxide", "family": "silicate, aluminate and oxynitride glasses", "design": {"Al": 0, "Mg": 0, "Sr": 32, "La": 0, "Y": 0, "Sc": 20, "Ta": 0, "Ti": 0, "nitrogen": 0}, "nominal_atomic_percent": {"Si": 18.61, "Sr": 12.4, "Sc": 7.75, "O": 61.24}, "method": "One small cell of this glass, which a learned potential quenched from the melt. r²SCAN in the DFT code relaxed the atoms without spin, in a cell whose volume the potential had set, and HSE06 was run on the result. A gap lies between a cell's highest filled and lowest empty levels at Γ, so tail and defect states count. The formation energy is from the elements' crystals and O₂ and N₂ molecules, with no correction. The quench is many orders of magnitude faster than any real melt's, and the glass has no hydrogen or pores, so a deposited film may be denser or lighter. This composition may crystallise or unmix when it is really melted.", "check_against_measurements": "None of these values has been checked against measurements.", "atoms_in_the_cell": {"O": 49, "Sc": 6, "Si": 15, "Sr": 10}, "shows_crystalline_order": false, "formation_energy_ev_per_atom": -3.223, "r2scan_gap_ev": 4.56, "hse06_gap_ev": 5.646, "relaxation": {"converged": true, "steps": 7, "energy_change_ev": -0.114, "largest_force_left_ev_per_angstrom": 0.044}, "structure_from_the_learned_potential": {"cubic_cell_side_angstrom": 10.481, "positions_angstrom": {"O": [[8.301, 5.74, 1.978], [2.133, 2.364, 3.748], [10.047, 2.577, 2.809], [8.782, 1.591, 0.589], [4.336, 8.046, 6.108], [4.631, 4.612, 3.806], [2.44, 3.633, 0.455], [7.333, 5.719, 4.485], [6.724, 8.541, 5.278], [0.348, 3.686, 5.095], [2.277, 3.672, 8.234], [7.059, 3.468, 2.498], [4.233, 2.099, 1.847], [5.196, 3.392, 8.969], [1.406, 8.033, 7.489], [5.26, 0.155, 6.026], [0.195, 10.32, 7.251], [0.105, 1.066, 4.915], [7.253, 9.651, 10.225], [1.94, 1.7, 6.727], [0.969, 7.438, 1.541], [9.977, 5.801, 3.938], [2.098, 9.883, 5.393], [5.635, 5.257, 1.251], [8.418, 7.892, 3.281], [2.763, 7.848, 3.699], [9.694, 8.368, 5.904], [6.194, 9.033, 7.837], [3.655, 7.503, 1.384], [9.479, 8.442, 8.643], [6.454, 1.822, 4.517], [0.72, 0.756, 1.377], [5.419, 9.314, 2.305], [0.983, 5.422, 9.758], [3.124, 10.066, 1.287], [0.001, 2.326, 8.477], [2.327, 1.196, 9.317], [4.747, 8.899, 10.069], [8.925, 0.074, 2.715], [9.644, 5.485, 6.618], [1.617, 5.932, 5.547], [5.252, 3.677, 6.219], [2.434, 5.469, 2.473], [3.625, 5.646, 9.502], [7.987, 0.259, 6.042], [6.642, 7.1, 9.448], [7.623, 4.383, 10.403], [6.842, 2.037, 7.311], [6.989, 4.764, 7.81]], "Sc": [[5.737, 5.262, 9.612], [6.299, 3.863, 4.413], [2.53, 1.454, 0.775], [3.962, 4.098, 2.005], [2.375, 7.863, 5.684], [8.593, 9.492, 4.579]], "Si": [[6.642, 1.112, 5.941], [6.024, 3.459, 7.609], [7.171, 4.636, 1.42], [0.143, 5.303, 5.39], [4.314, 9.013, 1.179], [6.26, 8.668, 9.448], [2.335, 7.086, 2.343], [10.404, 8.676, 7.349], [1.113, 0.458, 6.06], [1.576, 2.158, 8.294], [8.486, 6.317, 3.524], [9.733, 1.22, 1.819], [0.574, 2.414, 4.096], [2.39, 4.598, 9.597], [5.582, 9.043, 6.319]], "Sr": [[2.17, 7.692, 9.729], [9.166, 8.546, 0.98], [3.698, 0.402, 3.752], [2.981, 3.903, 5.626], [5.297, 7.143, 3.655], [8.689, 0.633, 8.687], [0.317, 4.789, 1.618], [7.774, 6.934, 6.992], [6.617, 1.118, 1.721], [9.379, 4.391, 8.714]]}}, "structure_relaxed_by_dft": {"cubic_cell_side_angstrom": 10.481, "positions_angstrom": {"O": [[8.309, 5.711, 1.967], [2.152, 2.405, 3.735], [10.078, 2.576, 2.806], [8.778, 1.544, 0.613], [4.327, 8.032, 6.14], [4.616, 4.587, 3.785], [2.392, 3.571, 0.461], [7.303, 5.712, 4.449], [6.708, 8.501, 5.305], [0.373, 3.732, 5.078], [2.273, 3.68, 8.256], [7.109, 3.424, 2.525], [4.223, 2.097, 1.832], [5.189, 3.389, 8.95], [1.394, 8.035, 7.456], [5.261, 0.126, 6.056], [0.214, 10.341, 7.25], [0.13, 1.104, 4.925], [7.292, 9.636, 10.234], [1.952, 1.732, 6.721], [0.978, 7.474, 1.514], [9.963, 5.849, 3.943], [2.116, 9.921, 5.388], [5.647, 5.174, 1.262], [8.382, 7.891, 3.257], [2.746, 7.86, 3.694], [9.692, 8.388, 5.901], [6.211, 9.002, 7.857], [3.663, 7.499, 1.39], [9.495, 8.48, 8.639], [6.333, 1.804, 4.505], [0.694, 0.697, 1.383], [5.4, 9.328, 2.318], [0.982, 5.424, 9.78], [3.112, 10.053, 1.282], [0.0, 2.338, 8.497], [2.314, 1.176, 9.297], [4.777, 8.901, 10.093], [8.919, 0.084, 2.771], [9.658, 5.517, 6.613], [1.62, 5.975, 5.534], [5.261, 3.737, 6.204], [2.417, 5.489, 2.456], [3.628, 5.601, 9.574], [7.969, 0.259, 5.992], [6.648, 7.078, 9.464], [7.637, 4.322, 10.411], [6.835, 2.052, 7.275], [6.995, 4.761, 7.836]], "Sc": [[5.75, 5.222, 9.635], [6.283, 3.857, 4.387], [2.497, 1.414, 0.748], [3.924, 4.059, 1.988], [2.373, 7.9, 5.67], [8.573, 9.463, 4.587]], "Si": [[6.616, 1.107, 5.923], [6.022, 3.473, 7.594], [7.188, 4.582, 1.431], [0.146, 5.343, 5.379], [4.305, 9.01, 1.186], [6.284, 8.647, 9.474], [2.326, 7.101, 2.332], [10.411, 8.703, 7.343], [1.131, 0.489, 6.063], [1.579, 2.169, 8.288], [8.466, 6.312, 3.502], [9.733, 1.21, 1.853], [0.592, 2.443, 4.104], [2.371, 4.578, 9.633], [5.579, 9.027, 6.352]], "Sr": [[2.2, 7.674, 9.692], [9.255, 8.641, 1.015], [3.731, 0.441, 3.729], [2.98, 3.939, 5.641], [5.299, 7.146, 3.634], [8.694, 0.642, 8.683], [0.315, 4.809, 1.612], [7.773, 6.924, 7.015], [6.606, 1.103, 1.669], [9.405, 4.406, 8.697]]}}, "run_times": ["a learned potential's quench at 7 K/ps in LAMMPS, 4 melts to a run, 4 runs (400 to 402 atoms): 3,607 to 3,643 s each on 4 vCPUs (AMD EPYC).", "a learned potential's quench of 6 small cells in LAMMPS (80 atoms): 264 s on 4 vCPUs (AMD EPYC).", "r²SCAN relaxation, 5 runs (80 atoms): 26 to 72 s each on 16 vCPUs (AMD EPYC, Intel Xeon).", "r²SCAN single point, 5 runs (80 atoms): 7 to 15 s each on 16 vCPUs (AMD EPYC).", "HSE06 single point, 5 runs (80 atoms): 17 to 23 s each on 16 vCPUs (AMD EPYC)."]}